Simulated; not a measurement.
{"formula": "Y2Au3In", "space_group": "Fmmm", "property": "Bader charges", "method": {"name": "r²SCAN, with Bader's analysis of the density", "program": "our DFT code", "known_error": "In our tests on over 100 crystals, our DFT code's and VASP's mean charges of an element differed by 0.01 e in the median, and by about 0.3 e at most, in perchlorates, where our DFT code's match a calculation with all the electrons."}, "notes": ["Sites are numbered by element in the order of the structure's list, and are given only where an element's atoms differ by 0.05 e or more.", "A Bader charge is not an oxidation state: in a salt it's usually smaller, and in an alloy it also counts how the atoms share the space.", "Our own script averages the atoms' charges, and gives any maximum of the density on a bond between two like atoms of a non-metal or metalloid to those atoms.", "Electrons between the atoms, as in an electride, count as an atom's unless the density has a maximum there.", "The values leave out spin–orbit coupling."], "values": {"mean_charges_e": {"Y": 1.76, "Au": -1.13, "In": -0.12}, "charges_of_unlike_sites_e": {"Au1": -1.24, "Au2": -1.08}, "mean_basin_volumes_Å3": {"Y": 15.7, "Au": 26.3, "In": 22.3}}, "structure": {"cell": {"a": 6.82, "b": 9.461, "c": 16.415}, "sites": [["Y", "8f", 0.25, 0.25, 0.25], ["Y", "8g", 0.2421, 0, 0], ["Au", "8i", 0, 0, 0.168], ["Au", "16m", 0, 0.2476, 0.4163], ["In", "8i", 0, 0, 0.334]], "relaxed_in": "r²SCAN", "starting_structure": "a guess, made by putting other elements into a known structure and scaling its cell"}, "ground_state": {"method": "r²SCAN", "program": "our DFT code", "energy_above_hull_meV_per_atom": 92, "magnetic_order": "none"}, "run_times": {"this_property": ["Our DFT code, r²SCAN single point with Bader charges (12 atoms, 324 k-points): 34 s on 4 vCPUs (AMD EPYC)."]}}